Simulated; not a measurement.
{"reaction": "B(CH3)3 + CH3C(O)OH → B(CH3)2(OC(CH3)(O)) + CH4", "what": "Protolysis in the gas: the CH3C(O)O of CH3C(O)OH takes the place of CH3 on B, and that leaves with its H.", "about": "One reaction of two uncharged molecules in the gas. The first is a precursor for atomic layer or chemical vapour deposition, a fragment of one or the product of its earlier exchanges, and the other a co-reactant, etchant, by-product or radical that it may meet. Such reactions run where doses overlap, and are only analogues of those on a surface. The reaction was listed by rule, so the same pair may react faster in another way, and its molecules may never have been made. Each is taken as a monomer, though some, such as BH3 and many of Al's, dimerise. Formulas show which atoms are joined, and no multiple bonds.", "method": {"program": "PySCF 2.15.1, in Gaussian basis sets with density fitting. Elements beyond Kr have scalar-relativistic core potentials, and lighter ones no relativity.", "search": "The learned potential OrbMol-v2 searched each molecule's shapes, conformers and spins. It sought the path from random guesses with the bonds half made, and by drawing the free molecules together, and followed each saddle down on both sides. Isomers of one complex are taken to interconvert freely.", "structures": "The lowest few forms of each molecule and the lowest path's saddles were relaxed in ωB97X-D3(BJ), in def2-TZVP with def2-SVP on C and H. So were that path's intermediates, and the reactants' complex and the deepest one where the potential binds them by over 34 kJ/mol, in one whole spin. That functional also gave the harmonic vibrations (by finite differences), the dipoles, the Mayer bond orders and the Hirshfeld charges, whose free atoms are spherical, spin-restricted Hartree–Fock ones.", "energies": "Single points on those structures in def2-TZVPD, with no counterpoise correction. ωB97M-V is the main method, and each molecule has the spin that is lowest in it. Open shells are unrestricted, and so is a singlet saddle, pair's complex or molecule with a partly filled d shell, where ωB97X-D3(BJ) finds that lower. Those states were tested for stability only in that functional, from which the others start. The d⁰ molecules of Cr, Ru and Os were tested too, unless a doubt says otherwise, but are taken as open shells only where all four functionals prefer that by 8 kJ/mol or more, since exact exchange favours it. Other singlet molecules are restricted and untested. r²SCAN has no exact exchange, and usually puts barriers too low. Spin–orbit coupling is left out, but for the levels of free O, OH and halogen atoms, which are from separate first-order PBE0 runs in our DFT code.", "CCSD(T)": "On restricted Hartree–Fock orbitals with a frozen core, in def2-TZVPP, plus MP2's change on going to def2-QZVPP. It isn't extrapolated to a complete basis. Transition metals' outer s and p shells, and the d shells of Ga to Br and In to I, are correlated in these valence bases with no counterpoise correction, which overbinds their saddles and complexes (by up to 26 kJ/mol, or 39%, in a few tests in MP2).", "thermal_terms": "Ideal gases at 1 bar, of rigid rotors with unscaled harmonic vibrations, each in one conformer. The entropy of modes under about 100 cm⁻¹ is damped by Grimme's formula. All the methods share these terms.", "rates": "Transition-state theory from the free reactants over each saddle, with Eckart's tunnelling. That is in series with their meeting, as hard spheres 5 Å across, and with the products' parting, by detailed balance with such a meeting (or for a single product, with its falling apart at kT/h). They're forward rates, in the limit of high pressure, with any complex in a steady state. An error of 10 kJ/mol changes one eightfold at 300 °C. The shared entropies' error can be tenfold too, and isn't in the spread."}, "known_errors": ["Against measurements on small molecules, ωB97M-V missed three of our five marks. Its reaction enthalpies are off by 7 kJ/mol on average (8%) in 27 cases with no transition metal, which passed, and by 20 (24%) in 14 with one, which missed. Its 16 rates of abstraction are off threefold on average, which passed. Its 12 other rates are off twentyfold, and their changes between like cases by 106%, which missed. The worst are its only two of transition metals: Ti(NMe2)4 with NH3 is ten million times too slow, for no known reason, and Fe(CO)4 with H2, which changes spin, 20,000 times too fast. Its 20 activation energies are off by 7 kJ/mol (42%), which missed. In that order CCSD(T), which lacks that Ti case, is off by 6%, 16%, elevenfold, eightfold and 21%. Four more cases have no calculated rate. Nearly all the rates are of silanes and germanes, and none is of Mo, W, Ru, Rh or Ir, nor of an exchange between centres, a silylation, an addition to an oxo or a transfer of O.", "In 47 random cases with a rate, most of them small, a separate search from other random starts gave one over ten times higher in 1 (2%), by 300,000 times, and over ten times lower in 2.", "DFT refines only the potential's lowest saddle for a stage, unless that fails. "], "molecules": {"B(CH3)3": {"spin": "singlet", "reacting_bonds": ["B–C 1.58 Å, order 1.19"], "charges_e": ["B +0.20"], "dipole_D": 0.02, "symmetry_number": 6}, "CH3C(O)OH": {"spin": "singlet", "reacting_bonds": ["H–O 0.97 Å, order 0.95"], "dipole_D": 1.77, "symmetry_number": 1}, "B(CH3)2(OC(CH3)(O))": {"spin": "singlet", "reacting_bonds": ["B–O 1.40 Å, order 1.18; summed over that group's 2 donor atoms, 1.22"], "charges_e": ["B +0.25"], "dipole_D": 2.02, "symmetry_number": 1}, "CH4": {"spin": "singlet", "reacting_bonds": ["H–C 1.10 Å, order 1.00"], "dipole_D": 0.0, "symmetry_number": 12}}, "reaction_enthalpy_at_298_K_kJ_mol": {"ωB97M-V": -110.7, "PW6B95-D3(BJ)": -114.1, "PBE0-D3(BJ)": -104.4, "r²SCAN-D4": -111.0, "CCSD(T)": -112.9, "range": "9.7 kJ/mol, 9% of their mean size", "signs": "agree"}, "of_which_zero_point_kJ_mol": -0.8, "reaction_entropy_at_298_K_J_mol_K": -25.2, "ωB97M-V_reaction_free_energy_at_1_bar_kJ_mol": {"100 °C": -101.5, "200 °C": -99.3, "300 °C": -97.1, "400 °C": -94.9}, "paths": [{"whole_spin": "singlet", "tries": 192, "path": "The lowest found. A lower one may exist.", "stages": [{"saddle_between": "the reactants' complex and the products' complex, by descents on the potential, whose saddle is like this one", "imaginary_mode_cm-1": "1212i", "enthalpy_over_the_free_reactants_at_298_K_kJ_mol": {"ωB97M-V": 27.9, "PW6B95-D3(BJ)": 28.6, "PBE0-D3(BJ)": 16.3, "r²SCAN-D4": 10.8, "CCSD(T)": 28.8, "range": "18.0 kJ/mol, 80% of their mean size", "signs": "agree"}, "of_which_zero_point_kJ_mol": 1.5, "entropy_at_298_K_J_mol_K": -195.5, "parting": ["B–C 1.84 Å, order 0.71", "H–O 1.28 Å, order 0.41"], "forming": ["B–O 1.56 Å, order 0.81; summed over that group's 2 donor atoms, 0.84", "H–C 1.35 Å, order 0.45"], "charge_on_the_first_reactants_atoms_e": -0.11, "structure_Å": "C 0.00 0.00 0.00; H 0.86 -0.53 0.45; H -0.81 -0.74 -0.11; H -0.33 0.76 0.73; B 0.43 0.63 -1.41; C -1.07 1.53 -1.96; H -1.42 2.18 -1.14; H -1.61 0.58 -1.94; H -1.40 1.98 -2.91; C 0.89 -0.40 -2.56; H 1.75 -0.99 -2.22; H 1.17 0.09 -3.51; H 0.08 -1.11 -2.80; C 3.08 3.36 -1.74; H 2.93 4.38 -2.13; H 3.39 3.37 -0.69; H 3.88 2.88 -2.33; C 1.83 2.55 -1.92; O 1.61 1.60 -1.10; O 1.03 2.79 -2.85; H 0.07 2.03 -2.49"}]}], "rates": {"°C": [100, 200, 300, 400], "log10_rate_constant_cm3_per_molecule_and_s": {"ωB97M-V": [-20.0, -19.1, -18.4, -17.9], "PW6B95-D3(BJ)": [-20.1, -19.2, -18.5, -17.9], "PBE0-D3(BJ)": [-18.4, -17.8, -17.4, -17.0], "r²SCAN-D4": [-17.7, -17.2, -16.9, -16.6], "CCSD(T)": [-20.1, -19.2, -18.5, -18.0], "range": [2.4, 2.0, 1.6, 1.4]}, "ωB97M-V_log10_chance_per_collision": [-10.6, -9.8, -9.1, -8.6], "ωB97M-V_limited_at_300_°C_by": "a saddle", "ωB97M-V_tunnelling_factor_at_the_highest_saddle": [2.7, 1.8, 1.5, 1.3]}, "run_times": ["search over shapes, conformers and spins, with the learned potential OrbMol-v2, 4 runs (5 to 16 atoms): 9 to 82 s each on 4 vCPUs (AMD EPYC, Intel Xeon).", "ωB97X-D3(BJ) relaxations and vibrations, and single points in four functionals, in PySCF, 3 runs (5 to 13 atoms): 15 to 238 s each on 4 vCPUs (AMD EPYC).", "ωB97X-D3(BJ) relaxations and vibrations, and single points in four functionals, in PySCF (16 atoms): 593 s on 8 vCPUs (AMD EPYC).", "search for a reaction's path, with the learned potential OrbMol-v2, 2 runs (21 atoms): 608 to 1,049 s each on 16 vCPUs (AMD EPYC).", "ωB97X-D3(BJ) saddle search and vibrations, and single points in four functionals, in PySCF (21 atoms): 1,431 s on 8 vCPUs (AMD EPYC).", "CCSD(T) in a triple-zeta basis, and MP2 in that and a quadruple-zeta one, in PySCF (21 atoms): 5,210 s on 32 vCPUs (AMD EPYC).", "CCSD(T) in a triple-zeta basis, and MP2 in that and a quadruple-zeta one, in PySCF, 2 runs (8 to 13 atoms): 94 to 343 s each on 8 vCPUs (AMD EPYC).", "CCSD(T) in a triple-zeta basis, and MP2 in that and a quadruple-zeta one, in PySCF (16 atoms): 1,550 s on 16 vCPUs (AMD EPYC).", "CCSD(T) in a triple-zeta basis, and MP2 in that and a quadruple-zeta one, in PySCF (5 atoms): 7 s on 4 vCPUs (AMD EPYC)."]}